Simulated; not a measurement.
{"series": "Core-level shifts of the host's atoms around a guest on a site of Zn next to Sn on a site of In in crystalline InGaZnO₄, with Ga and Zn ordered in rows", "what_changes": "the guest and the charge, and with them at times the shape or the kind of site", "about": "These values are gathered from the members' own records, and the series may have further members that aren't given here. A pair of members is compared in the methods that have both. The methods disagree on it if two put it in opposite orders, each by more than any stated margin, and it's otherwise too close to tell if one is within that margin. Signs are counted likewise. A percentage is null where the mean size is within the margin. Agreement between methods doesn't show that they're right.", "quantities": [{"quantity": "the O 1s shift of any O that is bonded to H, or else of the defect's own O, or else of the one whose bonds it changes most, or if our count of bonds finds none, of the one within 5.5 Å that has the largest initial-state shift, against its own site in the perfect crystal (or, if it's on none, the mean of the sites), in eV", "methods_and_checks": ["Each is a ΔSCF shift in VASP, with a whole core hole, on r²SCAN's structure in a cell of 168 sites, and is positive for a higher binding energy. A small v is a vacancy. This method missed its lab check: r²SCAN's shifts of hosts' atoms were a mean 56% off those measured for the same bonds at surfaces, at interfaces and in films, mostly too large at charged defects and too small at neutral ones, and its shifts of guests were 89% off. That of Si–H in silicon had the wrong sign, and no metal's line was checked."], "members": [{"member": "Li_Zn–Sn_In(0)", "note": "The O is on or near a site of its own, 2.0 Å from the nearest part of the defect, and has 1 Li at 2.00 Å, 1 Sn at 2.05 Å and 2 In at 2.16 to 2.18 Å. The site of In that holds Sn is of kind 1 of 2, which has 6 O at 2.17 to 2.23 Å in the perfect crystal.", "r²SCAN": 0.03, "HSE06": 0.05, "PBEsol": 0.0}, {"member": "Mg_Zn–Sn_In(+1)", "note": "The O is on or near a site of its own, 2.0 Å from the nearest part of the defect, and has 1 Mg at 2.03 Å, 1 Sn at 2.08 Å and 2 In at 2.21 to 2.22 Å. The site of In that holds Sn is of kind 1 of 2, which has 6 O at 2.17 to 2.23 Å in the perfect crystal.", "r²SCAN": 0.62, "HSE06": 0.63, "PBEsol": 0.55}], "agreement": {"margin": 0.1, "all methods": {"on_each_member's_sign": {"agree": 1, "disagree": 0, "too_close_to_tell": 1}, "on_each_pair's_order": {"agree": 1, "disagree": 0}}, "HSE06 against r²SCAN": {"on_each_member's_sign": {"agree": 1, "disagree": 0, "too_close_to_tell": 1}, "on_each_pair's_order": {"agree": 1, "disagree": 0}, "mean_difference": 0.015, "mean_absolute_difference_as_percent_of_the_mean_size": 4.6, "mean_absolute_difference_in_changes_between_members_as_percent_of_their_mean_size": 1.7}, "PBEsol against r²SCAN": {"on_each_member's_sign": {"agree": 1, "disagree": 0, "too_close_to_tell": 1}, "on_each_pair's_order": {"agree": 1, "disagree": 0}, "mean_difference": -0.05, "mean_absolute_difference_as_percent_of_the_mean_size": 15.4, "mean_absolute_difference_in_changes_between_members_as_percent_of_their_mean_size": 6.8}}}]}